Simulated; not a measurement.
{"material": "R-3c Fe₂O₃(0001) on F-43m CdSe(111)A", "family": "junctions of semiconductors and insulators", "design": {"substrate": "CdSe F-43m", "film": "Fe2O3", "fit": 1}, "method": "One abrupt interface between two stoichiometric slabs in vacuum, at 0 K, with the film strained to the substrate. Indices are on the axes of each space group's standard setting. Each crystal was relaxed beforehand in r²SCAN+rVV10 in VASP. The learned potential PET-MAD ranked its faces and endings, and with D3 chose the arrangement, and but for magnetic metals and some other magnets set the film's thinning and inner displacements and each slab's far face, which DFT holds as they are. r²SCAN+rVV10 in our DFT code (PAW, 480 eV, dipole correction) relaxed up to 6 Å on each side of the interface, and the same atoms of each slab alone, for up to three pairs of endings. The values are those of the pair with the highest work of separation less the cost of its two cuts, which is the potential's less what the bare slabs gain in DFT. Band edges are those of the unstrained bulk crystals in HSE06, plus any spin–orbit shift from r²SCAN in VASP, lined up by the atoms' potentials in each slab's middle, and followed to the interface along any field there.", "check_against_measurements": {"summary": "The valence offsets were compared with published measurements on 103 pairs, whatever face was measured, and the conduction offsets on 40, many of them derived from measured gaps. They were 0.91 and 0.93 eV off (root mean square). Half of the valence offsets were within 0.38 eV, but 19 missed by over 1 eV, and the worst by 3.9 eV. Sorted afterwards, those with a face that is said to be made neutral by a partly filled plane, or with a warning of a field, did no better than predicting no change, and those with a gap of over 6 eV were about 1.2 eV off. The work and the dipole are unchecked. About a fifth of the library was added after this comparison: most of its magnets, ordered alloys and semimetals, every crystal of over 24 atoms, and those with Pr, Nd or a noble gas.", "properties": {"valence offset": {"bar": "missed, with a mean error in a change of 0.92 eV, against a bar of 0.35 and 1.76 for predicting no change", "least_change_taken_as_resolved": "0.95 eV"}, "conduction offset": {"bar": "missed, with a mean error in a change of 0.70 eV, against a bar of 0.35 and 1.42 for predicting no change", "least_change_taken_as_resolved": "0.95 eV"}}}, "known_limit": "Our DFT code often warns that a k-mesh, which is shifted off Γ, lacks the crystal's symmetry. For 107 bulk crystals with that warning, the HSE06 gaps were within 0.1 eV of VASP's. Its effect on the slabs is untested.", "warnings": ["HSE06 can miss a magnet's gap by over 1 eV. It makes those of iron(III)'s and chromium(III)'s oxides too wide, and those of manganese(II)'s compounds too narrow.", "Nothing tests how far the two crystals would react in time, or whether this interface could be grown. Other faces, endings or oxygen contents can give very different values."], "caution": "Some of these results are doubtful; see the notes after them.", "substrate": {"formula": "CdSe", "space_group": "F-43m", "lattice_lengths_A": [6.111, 6.111, 6.111], "face": "(111)A", "cells_in_the_ending": 4, "outer_planes_before_relaxing": "Cd₃, Se₄ at 0.9 Å", "on_the_relaxed_bare_face": "each element's outermost atom lies at a depth of 0.0 Å for Cd and 0.0 Å for Se", "hse06_gap_eV": 1.39, "r2scan_rvv10_gap_without_spin_orbit_coupling_eV": 1.01, "spin_orbit_coupling_included": true, "bare_ionisation_energy_eV": 5.53, "bare_electron_affinity_eV": 4.14}, "film": {"formula": "Fe2O3", "space_group": "R-3c", "lattice_lengths_A": [4.993, 4.993, 13.698], "face": "(0001)", "cells_in_the_ending": 1, "outer_planes_before_relaxing": "Fe, O₃ at 0.8 Å, Fe at 1.7 Å, Fe at 2.3 Å", "on_the_relaxed_bare_face": "each element's outermost atom lies at a depth of 0.0 Å for Fe and 0.3 Å for O", "space_group_note": "The group is that without the spins. The cell was relaxed in a magnetic order of lower symmetry.", "note": "The lattice lengths are the unstrained crystal's, and the bare levels the strained film's.", "hse06_gap_eV": 3.44, "r2scan_rvv10_gap_without_spin_orbit_coupling_eV": 1.54, "spin_orbit_coupling_included": false, "bare_ionisation_energy_eV": 5.89, "bare_electron_affinity_eV": 2.44}, "fit": "3 cells of Fe₂O₃(0001) on 4 of CdSe(111)A, with [01-10] along [10-1], in 64.7 Å² and 206 atoms; the film is strained by −0.1% and −0.1% in the plane and +0.0% along its normal", "values": {"valence_offset_eV": -0.72, "conduction_offset_eV": 1.33, "work_of_separation_J_per_m2": 1.03, "shortest_distance_across_A": 2.32, "interface_dipole_eV": -0.37, "alignment": "straddling (type I), with the lower conduction edge in CdSe and the higher valence edge in CdSe"}, "standard_errors": {}, "definitions": {"valence_offset_eV": "The film's valence edge less the substrate's.", "conduction_offset_eV": "The film's conduction edge less the substrate's.", "work_of_separation_J_per_m2": "The energy to part the interface into two relaxed slabs, with the film still strained.", "shortest_distance_across_A": "The shortest distance between an atom of the substrate and one of the film.", "interface_dipole_eV": "How far joining raises the film's levels against the substrate's, from where a common vacuum level puts them."}, "search": ["the learned potential PET-MAD, with D3's dispersion, relaxed 32 placings of 2 pairs of endings, and has a work of separation of 0.84 J/m² for this one", "CdSe(111)A is made neutral by a partly filled outer plane, and ends, before relaxing and in 4 cells of its face, in Cd₃, Se₄ at 0.9 Å", "Fe₂O₃ ends, before relaxing and in one cell of its face, in Fe, O₃ at 0.8 Å, Fe at 1.7 Å, Fe at 2.3 Å", "the potential has no spin, and was given Ga in place of Fe"], "other_endings": ["in the same DFT with CdSe ending in Se, Cd₄ at 2.6 Å, which ranks 0.75 J/m² behind: valence offset +0.39 eV, conduction offset +2.44 eV, dipole +0.11 eV and work of separation 0.40 J/m², with a bare ionisation energy of 6.17 eV for CdSe and Fe–Se nearest across (its joined cell's furthest atom, of Se, moved 2.76 Å; less sure, for charge in r²SCAN's own bands, a rearranged joined cell and a rearranged bare slab)"], "bonding": "shortest distance across 2.32 Å (O–Cd, the film's atom first); contacts within 1.17 times their covalent radii and 0.7 Å of both atoms' shortest: O–Cd 3.1 per nm² at 2.32–2.40 Å, Fe–Se 4.6 per nm² at 2.50–2.55 Å, Fe–Cd 6.2 per nm² at 2.93–3.18 Å", "magnetism": ["bulk Fe₂O₃ is antiferromagnetic, with 3.9 µB on Fe, which came lowest from 10 collinear starts in VASP's r²SCAN before it was relaxed, by 102 meV for each magnetic atom; longer and non-collinear orders weren't tried, and the real crystal's may differ", "in our DFT code's spheres, which differ from VASP's, its magnetic atoms nearest the interface have 3.3 to 3.4 µB on Fe, against 3.3 µB on Fe at the bare face; inside the slab they have 3.7 µB on Fe", "Fe₂O₃'s cells are counted as magnetic ones, and its slab's moments needn't cancel", "with spins started as in the bulk, the joined cell has 0.0 µB, and its parts 0.0"], "moments_of_the_structures_atoms_bohr_magnetons": [0.0, 0.0, 0.0, 0.0, 0.0, 0.0, 0.0, 0.0, 0.0, 0.0, 0.0, 0.0, 0.0, 0.0, 0.0, 0.0, 0.0, 0.0, 0.0, 0.0, 0.0, 0.0, 0.0, 0.0, 0.0, 0.0, 0.0, 0.0, 0.0, 0.0, 0.0, 0.0, 0.0, 0.0, 0.0, 0.0, 0.0, 0.0, 0.0, 0.0, 0.0, 0.01, 0.01, 0.01, 0.01, 0.0, 0.01, 0.0, 0.01, 0.04, 0.05, 0.01, 0.09, 0.0, 0.0, 0.01, 3.32, -0.02, -0.01, -0.02, -3.63, -3.75, 0.03, 0.03, 0.03, 3.68, 3.71, 0.0, 0.0, 0.0, -3.69, -3.7, -0.0, -0.0, -0.0, 3.71, 3.71, -0.0, -0.0, -0.0, -3.7, -3.7, -0.0, -0.0, -0.0, 3.71, 3.71, -0.0, -0.0, -0.0, -3.7, -3.7, -0.0, 0.0, 0.0, 3.71, 3.68, -0.0, -0.01, -0.01, -3.71, -3.67, -0.03, 0.0, 0.02, 3.38, 3.32, -0.02, -0.01, -0.02, -3.63, -3.75, 0.03, 0.03, 0.03, 3.68, 3.71, 0.0, 0.0, 0.0, -3.69, -3.7, -0.0, -0.0, -0.0, 3.71, 3.71, -0.0, -0.0, -0.0, -3.7, -3.7, -0.0, -0.0, -0.0, 3.71, 3.71, -0.0, -0.0, -0.0, -3.7, -3.7, 0.0, 0.0, 0.0, 3.71, 3.68, 0.02, 0.01, 0.0, -3.75, -3.63, 0.02, -0.03, -0.02, 3.34, 3.32, -0.02, -0.01, -0.02, -3.63, -3.75, 0.03, 0.03, 0.03, 3.68, 3.71, 0.0, 0.0, 0.0, -3.69, -3.7, -0.0, -0.0, -0.0, 3.71, 3.71, -0.0, -0.0, -0.0, -3.7, -3.7, -0.0, -0.0, -0.0, 3.71, 3.71, -0.0, -0.0, -0.0, -3.7, -3.7, 0.0, -0.0, 0.0, 3.69, 3.68, -0.01, 0.01, -0.0, -3.71, -3.66, 0.01, -0.0, -0.02, 3.4], "structure": {"cell_A": [[8.642, 0.0, 0.0], [-4.321, 7.484, 0.0], [0.0, 0.0, 60.48]], "symbols": "Cd Se Se Se Se Cd Cd Cd Cd Se Se Se Se Cd Cd Cd Cd Se Se Se Se Cd Cd Cd Cd Se Se Se Se Cd Cd Cd Cd Se Se Se Se Cd Cd Cd Cd Se Se Se Se Cd Cd Cd Cd Se Se Se Se Cd Cd Cd Fe O O O Fe Fe O O O Fe Fe O O O Fe Fe O O O Fe Fe O O O Fe Fe O O O Fe Fe O O O Fe Fe O O O Fe Fe O O O Fe Fe O O O Fe Fe O O O Fe Fe O O O Fe Fe O O O Fe Fe O O O Fe Fe O O O Fe Fe O O O Fe Fe O O O Fe Fe O O O Fe Fe O O O Fe Fe O O O Fe Fe O O O Fe Fe O O O Fe Fe O O O Fe Fe O O O Fe Fe O O O Fe Fe O O O Fe Fe O O O Fe Fe O O O Fe Fe O O O Fe Fe O O O Fe", "substrate_atoms": 56, "positions_from_the_learned_potential_A": [[6.51, 1.25, 7.5], [2.17, 6.33, 8.52], [4.42, 2.44, 8.52], [-2.16, 6.24, 8.31], [-0.07, 2.45, 8.54], [-4.14, 7.38, 9.51], [-2.15, 3.95, 9.51], [-0.17, 7.38, 9.5], [2.19, 3.74, 9.21], [-4.32, 7.48, 12.12], [-2.16, 3.75, 12.13], [-0.0, 7.48, 12.12], [2.16, 3.74, 11.93], [2.16, 1.25, 12.94], [0.0, 4.99, 12.94], [6.48, 1.25, 12.94], [4.32, 4.99, 12.94], [2.16, 1.25, 15.59], [0.0, 4.99, 15.59], [6.48, 1.25, 15.59], [4.32, 4.99, 15.59], [4.32, 2.49, 16.47], [2.16, 6.24, 16.47], [0.0, 2.49, 16.47], [-2.16, 6.24, 16.47], [4.32, 2.49, 19.12], [2.16, 6.24, 19.12], [0.0, 2.49, 19.12], [-2.16, 6.24, 19.12], [-2.16, 3.74, 20.0], [0.0, -0.0, 20.0], [2.16, 3.74, 20.0], [-0.0, 7.48, 20.0], [-2.16, 3.74, 22.64], [0.0, -0.0, 22.64], [2.16, 3.74, 22.64], [-0.0, 7.48, 22.64], [0.0, 4.99, 23.53], [2.16, 1.25, 23.53], [4.32, 4.99, 23.53], [6.48, 1.25, 23.53], [0.14, 5.16, 26.15], [1.95, 1.25, 26.15], [4.43, 4.85, 26.15], [6.5, 1.26, 26.18], [2.42, 6.28, 27.05], [4.2, 2.32, 26.91], [-2.1, 6.21, 27.08], [-0.1, 2.73, 27.07], [2.5, 5.79, 29.68], [4.07, 1.98, 29.63], [-2.36, 6.44, 29.6], [-0.68, 2.64, 29.67], [5.45, 4.08, 30.44], [0.11, 6.41, 30.46], [1.8, 3.17, 30.14], [-2.17, 6.25, 52.98], [4.98, 2.2, 52.85], [-2.23, 4.49, 52.85], [3.72, 4.59, 52.85], [-0.73, 3.76, 51.96], [5.03, 3.76, 51.61], [-0.72, 5.3, 50.61], [6.58, 2.99, 50.61], [0.6, 2.98, 50.61], [6.48, 1.26, 49.76], [-0.73, 3.76, 49.19], [-2.18, 4.75, 48.37], [3.46, 4.5, 48.37], [0.86, 4.52, 48.37], [5.03, 3.76, 47.53], [-2.17, 6.25, 46.91], [5.04, 5.25, 46.08], [3.73, 3.02, 46.08], [6.33, 3.0, 46.08], [-0.73, 3.76, 45.26], [5.03, 3.76, 44.62], [-0.74, 2.26, 43.8], [0.57, 4.5, 43.8], [-2.02, 4.52, 43.8], [6.47, 1.26, 42.97], [-0.73, 3.76, 42.35], [6.48, 2.76, 41.51], [5.17, 5.51, 41.51], [-0.88, 5.49, 41.51], [5.03, 3.76, 40.7], [-2.17, 6.25, 40.05], [5.02, 2.26, 39.24], [-2.31, 4.5, 39.24], [3.74, 4.52, 39.24], [-0.73, 3.76, 38.4], [5.03, 3.76, 37.78], [-0.72, 5.25, 36.95], [6.61, 3.02, 36.95], [0.56, 3.0, 36.95], [6.47, 1.26, 36.14], [-0.73, 3.75, 35.55], [-2.17, 4.73, 34.68], [3.51, 4.52, 34.77], [0.82, 4.54, 34.75], [5.03, 3.78, 33.79], [-2.17, 6.24, 33.33], [5.04, 5.34, 32.41], [3.66, 3.1, 32.52], [6.32, 2.96, 32.45], [-0.68, 3.62, 32.0], [2.15, 3.76, 52.98], [-3.67, 7.19, 52.85], [2.09, 1.99, 52.85], [-0.61, 2.09, 52.85], [3.59, 1.26, 51.96], [0.71, 1.26, 51.61], [3.6, 2.8, 50.61], [2.26, 0.5, 50.61], [4.93, 0.49, 50.61], [-2.17, 6.25, 49.76], [3.59, 1.26, 49.19], [2.14, 2.26, 48.37], [-0.87, 2.0, 48.37], [5.18, 2.02, 48.37], [0.71, 1.26, 47.53], [2.15, 3.76, 46.91], [0.72, 2.76, 46.08], [8.05, 0.52, 46.08], [2.0, 0.5, 46.08], [3.59, 1.26, 45.26], [0.71, 1.26, 44.62], [-0.74, 7.25, 43.8], [4.9, 2.0, 43.8], [2.3, 2.02, 43.8], [-2.17, 6.25, 42.97], [3.59, 1.26, 42.35], [2.16, 0.26, 41.51], [0.85, 3.02, 41.51], [3.44, 3.0, 41.51], [0.71, 1.26, 40.7], [2.15, 3.76, 40.05], [-3.62, 7.25, 39.24], [2.01, 2.0, 39.24], [-0.58, 2.02, 39.24], [3.59, 1.26, 38.4], [0.71, 1.26, 37.78], [3.6, 2.76, 36.95], [2.29, 0.52, 36.95], [4.89, 0.5, 36.95], [-2.17, 6.25, 36.14], [3.59, 1.26, 35.55], [2.14, 2.22, 34.73], [-0.82, 2.05, 34.66], [5.15, 2.03, 34.69], [0.74, 1.25, 33.71], [2.17, 3.8, 33.47], [0.9, 2.85, 32.42], [7.98, 0.56, 32.47], [2.09, 0.45, 32.49], [3.61, 1.35, 32.13], [6.47, 1.26, 52.98], [0.65, 4.7, 52.85], [2.09, 6.98, 52.85], [-0.61, 7.08, 52.85], [3.59, 6.25, 51.96], [0.71, 6.25, 51.61], [7.92, 0.31, 50.61], [2.26, 5.49, 50.61], [4.93, 5.48, 50.61], [2.15, 3.76, 49.76], [3.59, 6.25, 49.19], [2.14, 7.25, 48.37], [-0.87, 6.99, 48.37], [-3.46, 7.01, 48.37], [0.71, 6.25, 47.53], [6.47, 1.26, 46.91], [5.04, 0.26, 46.08], [-0.59, 5.51, 46.08], [2.0, 5.49, 46.08], [3.59, 6.25, 45.26], [0.71, 6.25, 44.62], [3.58, 4.75, 43.8], [-3.75, 6.99, 43.8], [2.3, 7.01, 43.8], [2.15, 3.76, 42.97], [3.59, 6.25, 42.35], [2.16, 5.25, 41.51], [5.17, 0.52, 41.51], [7.77, 0.5, 41.51], [0.71, 6.25, 40.7], [6.47, 1.26, 40.05], [0.7, 4.75, 39.24], [2.01, 6.99, 39.24], [-0.58, 7.01, 39.24], [3.59, 6.25, 38.4], [0.71, 6.25, 37.78], [7.92, 0.26, 36.95], [2.29, 5.51, 36.95], [4.89, 5.49, 36.95], [2.15, 3.76, 36.19], [3.6, 6.27, 35.54], [2.14, 7.25, 34.74], [-0.82, 6.99, 34.69], [-3.48, 7.02, 34.69], [0.72, 6.25, 33.81], [6.47, 1.26, 33.35], [5.06, 0.3, 32.43], [-0.66, 5.42, 32.41], [2.04, 5.47, 32.61], [3.53, 6.32, 31.96]], "relaxed_positions_A": [[6.51, 1.25, 7.5], [2.17, 6.33, 8.52], [4.42, 2.44, 8.52], [-2.16, 6.24, 8.31], [-0.07, 2.45, 8.54], [-4.14, 7.38, 9.51], [-2.15, 3.95, 9.51], [-0.17, 7.38, 9.5], [2.19, 3.74, 9.21], [-4.32, 7.48, 12.12], [-2.16, 3.75, 12.13], [-0.0, 7.48, 12.12], [2.16, 3.74, 11.93], [2.16, 1.25, 12.94], [0.0, 4.99, 12.94], [6.48, 1.25, 12.94], [4.32, 4.99, 12.94], [2.16, 1.25, 15.59], [0.0, 4.99, 15.59], [6.48, 1.25, 15.59], [4.32, 4.99, 15.59], [4.32, 2.49, 16.47], [2.16, 6.24, 16.47], [0.0, 2.49, 16.47], [-2.16, 6.24, 16.47], [4.32, 2.49, 19.12], [2.16, 6.24, 19.12], [0.0, 2.49, 19.12], [-2.16, 6.24, 19.12], [-2.16, 3.74, 20.0], [0.0, 0.0, 20.0], [2.16, 3.74, 20.0], [0.0, 7.48, 20.0], [-2.16, 3.74, 22.64], [0.0, 0.0, 22.64], [2.16, 3.74, 22.64], [0.0, 7.48, 22.64], [0.0, 4.99, 23.53], [2.16, 1.25, 23.53], [4.32, 4.99, 23.53], [6.48, 1.25, 23.53], [0.1, 5.16, 26.15], [1.95, 1.25, 26.15], [4.43, 4.86, 26.14], [6.49, 1.25, 26.17], [2.39, 6.25, 27.01], [4.2, 2.32, 26.87], [-2.12, 6.22, 27.07], [-0.11, 2.71, 27.05], [2.44, 5.8, 29.62], [4.08, 2.01, 29.58], [-2.42, 6.44, 29.61], [-0.68, 2.6, 29.63], [5.48, 4.07, 30.43], [0.06, 6.43, 30.44], [1.8, 3.2, 30.13], [-2.16, 6.26, 53.08], [4.98, 2.2, 52.94], [-2.22, 4.49, 52.95], [3.72, 4.59, 52.94], [-0.72, 3.76, 52.06], [5.04, 3.76, 51.7], [-0.72, 5.3, 50.71], [6.58, 3.0, 50.71], [0.61, 2.98, 50.7], [6.48, 1.27, 49.85], [-0.72, 3.76, 49.28], [-2.18, 4.76, 48.46], [3.46, 4.5, 48.46], [0.87, 4.52, 48.46], [5.04, 3.76, 47.63], [-2.16, 6.26, 47.01], [5.05, 5.26, 46.18], [3.74, 3.02, 46.17], [6.33, 3.0, 46.17], [-0.72, 3.76, 45.36], [5.04, 3.76, 44.72], [-0.74, 2.26, 43.9], [0.58, 4.5, 43.9], [-2.02, 4.52, 43.9], [6.48, 1.27, 43.06], [-0.72, 3.76, 42.44], [6.49, 2.76, 41.61], [5.18, 5.52, 41.61], [-0.87, 5.5, 41.61], [5.04, 3.76, 40.79], [-2.16, 6.26, 40.15], [5.03, 2.26, 39.33], [-2.3, 4.5, 39.33], [3.75, 4.52, 39.33], [-0.72, 3.76, 38.5], [5.04, 3.76, 37.88], [-0.71, 5.26, 37.05], [6.62, 3.02, 37.04], [0.57, 3.0, 37.04], [6.47, 1.27, 36.21], [-0.73, 3.75, 35.59], [-2.17, 4.72, 34.73], [3.53, 4.52, 34.82], [0.82, 4.55, 34.79], [5.04, 3.77, 33.84], [-2.16, 6.24, 33.33], [5.03, 5.35, 32.42], [3.66, 3.07, 32.54], [6.35, 2.97, 32.45], [-0.67, 3.62, 31.92], [2.16, 3.76, 53.08], [-3.66, 7.19, 52.94], [2.1, 1.99, 52.95], [-0.6, 2.1, 52.94], [3.6, 1.27, 52.06], [0.72, 1.27, 51.7], [3.61, 2.81, 50.71], [2.26, 0.5, 50.71], [4.93, 0.49, 50.7], [-2.16, 6.26, 49.85], [3.6, 1.27, 49.28], [2.15, 2.26, 48.46], [-0.86, 2.0, 48.46], [5.19, 2.02, 48.46], [0.72, 1.27, 47.63], [2.16, 3.76, 47.01], [0.73, 2.76, 46.18], [8.06, 0.53, 46.17], [2.01, 0.51, 46.17], [3.6, 1.27, 45.36], [0.72, 1.27, 44.72], [-0.74, 7.25, 43.9], [4.9, 2.0, 43.9], [2.31, 2.02, 43.9], [-2.16, 6.26, 43.06], [3.6, 1.27, 42.44], [2.17, 0.27, 41.61], [0.86, 3.02, 41.61], [3.45, 3.0, 41.61], [0.72, 1.27, 40.79], [2.16, 3.76, 40.15], [-3.62, 7.25, 39.33], [2.02, 2.0, 39.33], [-0.58, 2.02, 39.33], [3.6, 1.27, 38.5], [0.72, 1.27, 37.88], [3.61, 2.76, 37.05], [2.3, 0.53, 37.04], [4.89, 0.51, 37.04], [-2.16, 6.25, 36.21], [3.59, 1.26, 35.58], [2.13, 2.22, 34.78], [-0.81, 2.04, 34.71], [5.14, 2.04, 34.74], [0.74, 1.24, 33.76], [2.18, 3.8, 33.48], [0.89, 2.86, 32.44], [7.99, 0.52, 32.48], [2.13, 0.46, 32.51], [3.61, 1.35, 31.98], [6.48, 1.27, 53.08], [0.66, 4.7, 52.94], [2.1, 6.98, 52.95], [-0.6, 7.09, 52.94], [3.6, 6.26, 52.06], [0.72, 6.26, 51.7], [7.93, 0.31, 50.71], [2.26, 5.49, 50.71], [4.93, 5.48, 50.7], [2.16, 3.76, 49.85], [3.6, 6.26, 49.28], [2.15, 7.25, 48.46], [-0.86, 6.99, 48.46], [-3.46, 7.01, 48.46], [0.72, 6.26, 47.63], [6.48, 1.27, 47.01], [5.05, 0.27, 46.18], [-0.59, 5.52, 46.17], [2.01, 5.5, 46.17], [3.6, 6.26, 45.36], [0.72, 6.26, 44.72], [3.59, 4.76, 43.9], [-3.74, 6.99, 43.9], [2.31, 7.01, 43.9], [2.16, 3.76, 43.06], [3.6, 6.26, 42.44], [2.17, 5.26, 41.61], [5.18, 0.53, 41.61], [7.77, 0.51, 41.61], [0.72, 6.26, 40.79], [6.48, 1.27, 40.15], [0.71, 4.76, 39.33], [2.02, 6.99, 39.33], [-0.58, 7.01, 39.33], [3.6, 6.26, 38.5], [0.72, 6.26, 37.88], [7.93, 0.27, 37.05], [2.3, 5.52, 37.04], [4.89, 5.5, 37.04], [2.16, 3.76, 36.26], [3.61, 6.28, 35.59], [2.14, 7.23, 34.77], [-0.81, 7.0, 34.75], [-3.49, 7.03, 34.73], [0.73, 6.26, 33.83], [6.48, 1.26, 33.35], [5.05, 0.31, 32.43], [-0.65, 5.42, 32.41], [2.11, 5.48, 32.62], [3.55, 6.31, 31.86]], "largest_force_eV_per_A": 0.049}, "notes_on_the_results": {"warnings": ["CdSe's bare levels, and so the dipole, are those of its partly filled plane, and may be far from a real surface's. So may the line-up, where the crystals hardly bond."]}, "run_times": ["structure search with the learned potential PET-MAD and D3 (206 atoms): 609 s on 16 vCPUs (AMD EPYC).", "r²SCAN+rVV10 potentials and edges of a bulk crystal in our DFT code, 2 runs (2 to 10 atoms): 6 to 8 s each on 16 vCPUs (AMD EPYC, Intel Xeon).", "HSE06 band edges of a bulk crystal in our DFT code, 2 runs (2 to 10 atoms): 11 to 16 s each on 16 vCPUs (AMD EPYC, Intel Xeon).", "r²SCAN+rVV10 relaxation of a slab in our DFT code, 7 runs (56 to 206 atoms): 38 to 4,270 s each on 16 vCPUs (AMD EPYC, Intel Xeon).", "r²SCAN+rVV10 single point of a slab in our DFT code, 5 runs (56 to 206 atoms): 37 to 774 s each on 16 vCPUs (AMD EPYC, Intel Xeon)."]}